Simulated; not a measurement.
{"series": "Adsorption of N on TiN(111), beyond DFT", "what_changes": "how the surface is ended", "about": "These values are gathered from the members' own records, and the series may have further members that aren't given here. A pair of members is compared in the methods that have both. The methods disagree on it if two put it in opposite orders, each by more than any stated margin, and it's otherwise too close to tell if one is within that margin. Signs are counted likewise. A percentage is null where the mean size is within the margin. Agreement between methods doesn't show that they're right.", "quantities": [{"quantity": "adsorption energy, in eV", "methods_and_checks": ["Plane-wave PAW DFT, with one adsorbate in a periodic slab's cell. A learned potential proposed the poses, r²SCAN+rVV10 relaxed the best, and the other functionals took its lowest structure, which they relaxed again on metals and left as it was elsewhere, so another form may be lower in them. Each value is for the lowest structure found in which the adsorbate stays whole, counted from the clean slab and the free adsorbate, and is negative for binding. A member that reacted in every start, or in effect in its lowest structure, is missing. Reactions weren't searched for and no barrier was calculated, so a member with no remark on a lower product may be only metastable too. Members can also differ in their cell, as each one's coverage shows, and unlike surfaces in their slab's thickness and in how fully they're ended. The methods beyond DFT are single points on r²SCAN+rVV10's structures. The RPA takes the whole slab and PBEsol's orbitals, and rSE adds renormalised single excitations. A CCSD(T)-corrected value is RPA+rSE's on the slab, or failing that r²SCAN+rVV10's, plus CCSD(T)'s difference from it on a capped cluster."], "members": [{"member": "TiN(111), with a full layer of NH in the places of the next N", "note": "1.1 per nm²; N bonded to the surface's Ti at 1.99 Å, with 2 Ti–N bonds of the slab opened; in r²SCAN+rVV10 its class is unchecked against measurements; in RPA its class is unchecked against measurements", "RPA": -3.06, "r²SCAN+rVV10": -3.37, "rev-vdW-DF2": -3.77, "vdW-DF2": -3.47, "RPBE": -3.35}, {"member": "TiN(111), with a full layer of O in the places of the next N", "note": "1.1 per nm²; N bonded to the surface's Ti at 1.97 Å, with 6 Ti–N and 1 Ti–O bonds of the slab opened, reaching below the outermost atoms; in r²SCAN+rVV10 its class is unchecked against measurements; in RPA its class is unchecked against measurements", "RPA": -1.41, "r²SCAN+rVV10": -1.86, "rev-vdW-DF2": -2.35, "vdW-DF2": -2.99, "RPBE": -2.4}, {"member": "TiN(111), with a full layer of O in the places of the next N, and H on one O in three", "note": "1.1 per nm²; N bonded to the surface's Ti at 1.85 Å, with 3 Ti–N and 2 Ti–O bonds of the slab opened; in r²SCAN+rVV10 its class is unchecked against measurements; in RPA its class is unchecked against measurements", "RPA": -4.53, "r²SCAN+rVV10": -5.29, "rev-vdW-DF2": -5.31, "vdW-DF2": -6.15, "RPBE": -5.4}], "agreement": {"margin": 0.05, "all methods": {"on_each_member's_sign": {"agree": 3, "disagree": 0}, "on_each_pair's_order": {"agree": 3, "disagree": 0}}, "r²SCAN+rVV10 against RPA": {"on_each_member's_sign": {"agree": 3, "disagree": 0}, "on_each_pair's_order": {"agree": 3, "disagree": 0}, "mean_difference": -0.507, "mean_absolute_difference_as_percent_of_the_mean_size": 16.9, "mean_absolute_difference_in_changes_between_members_as_percent_of_their_mean_size": 14.4}, "rev-vdW-DF2 against RPA": {"on_each_member's_sign": {"agree": 3, "disagree": 0}, "on_each_pair's_order": {"agree": 3, "disagree": 0}, "mean_difference": -0.81, "mean_absolute_difference_as_percent_of_the_mean_size": 27.0, "mean_absolute_difference_in_changes_between_members_as_percent_of_their_mean_size": 7.4}, "vdW-DF2 against RPA": {"on_each_member's_sign": {"agree": 3, "disagree": 0}, "on_each_pair's_order": {"agree": 3, "disagree": 0}, "mean_difference": -1.2, "mean_absolute_difference_as_percent_of_the_mean_size": 40.1, "mean_absolute_difference_in_changes_between_members_as_percent_of_their_mean_size": 38.8}, "RPBE against RPA": {"on_each_member's_sign": {"agree": 3, "disagree": 0}, "on_each_pair's_order": {"agree": 3, "disagree": 0}, "mean_difference": -0.717, "mean_absolute_difference_as_percent_of_the_mean_size": 23.9, "mean_absolute_difference_in_changes_between_members_as_percent_of_their_mean_size": 22.4}}}]}